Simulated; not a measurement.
{"title": "Diffusion of P through NiSi₂, as an interstitial", "series": ["Light impurities in NiSi₂, between the sites", "P in silicides, between the sites"], "method": "Plane-wave PAW DFT in VASP 6.6.1, in a neutral periodic cell of the ideal crystal, of fixed size, with no spin–orbit coupling. The supercells have no spin, though PBEsol tested the guest's main structures for a moment. The learned potentials PET-MAD-S 1.6 and PET-OMat-S 1.0 proposed structures and shaped the optimiser's steps, and give none of the values. r²SCAN relaxed them with quicker settings: a coarse 2×2×2 k-mesh, a smearing of 0.2 eV, a cutoff of 400 eV, and softer PAW datasets, some with fewer semicore shells. Those also gave the guest's force constants, by central differences with the host held still. Its final energies are single points at 500 eV, with the recommended or harder datasets, on a 4×4×4 mesh in the coarse mesh's density (Harris's energy), extrapolated from a smearing of 0.1 eV to none. For those each structure was given any symmetry that it had within 0.1 Å, and stretched to those datasets' lattice, which was relaxed at 800 eV. r²SCAN+rVV10, PBEsol and RPBE gave single points at those structures on the coarse mesh, stretched to each one's own lattice (for r²SCAN+rVV10 only to first order, by the pressure), and take r²SCAN's correction for the mesh and its force constants. Each relaxed its own gases and elements.", "search": "Between them the potentials found 23 forms and tried 118 paths. r²SCAN's runs on those that could matter numbered 43 for single points, 5 for relaxations and 8 for searches for saddles. Each new saddle that converged was followed down to its ends. Twenty random cases were searched again, harder and from another seed but with the same potentials. They gave no path that was over 0.02 eV (1%) lower. The guest may push out a host atom that stays near, but the crystal has no other defect. In a real film, grain boundaries are often much faster than the lattice.", "definitions": "A migration barrier is the highest saddle of the lowest path found on which the guest can travel without end in those directions, over its lowest form. Directions are on the conventional cell's three axes. The diffusivity is a lone interstitial's, from harmonic transition-state theory for each hop found, summed over the crystal's network of them. It counts only the guest's own vibrations, and leaves out the host's, tunnelling, recrossing, expansion, melting and changes of phase. The theory fails where a barrier is under a few kT, and an error of 0.1 eV is 0.75 decades at 400 °C. The activation energy and D₀ are those of the tangent to ln D against 1/kT. The permeability is the interstitials' steady flux times a film's thickness, with 1 bar of each named gas on one side and no guest on the other. It assumes a dilute solution, surfaces in equilibrium with the gases, and that no compound of the guest forms, so under a reactive gas it's only a coefficient, to be scaled down to the guest's real activity. A relaxation volume is the defect's swelling of the crystal at a fixed shape: the rise in the cell's pressure times its volume, over the bulk modulus for an even scaling of the perfect crystal. A free crystal's can differ much where the crystal is anisotropic or its atoms shift under pressure, and a small one even in sign. The strain energy is roughly what the even swelling would release, and hasn't been taken off.", "known_errors": "We found no sound measurement for this sort of guest and host, so these values are unchecked. In tests, a still finer mesh moved barriers by up to 0.04 eV (3%) in eight cases, harder datasets at 600 eV by up to 0.01 eV (1%) in six, and a self-consistent density by as much in five. The fine mesh's own correction can be 0.2 eV (about 10%), so the path that the coarse one chose may not be quite the lowest. The cell's size wasn't tested. Relaxation volumes come from the coarse mesh, and were up to 12% off for five interstitials, and probably about 20% for copper's vacancy, though one doubtful test gave 50%. A hop that seemed to lie well under the highest had only one single point, which can miss its top.", "host": {"name": "NiSi₂", "structure": "fluorite", "space_group": "Fm-3m (225)", "r²SCAN lattice constants, Å": [5.385, 5.385, 5.385], "r²SCAN bulk modulus, under a uniform stretch with no relaxation, GPa": 159, "supercell": "192 sites, about 15 Å or more from their images", "formation energy, eV per atom": {"r²SCAN": -0.35, "r²SCAN+rVV10": -0.36, "PBEsol": -0.45, "RPBE": -0.31}, "r²SCAN mean Bader charges, e": {"Ni": -1.01, "Si": 0.51}}, "traps": "In r²SCAN, the Ni vacancy binds this guest by 3.09 eV. That vacancy isn't a plain one: with the guest a host atom takes another element's site. In r²SCAN, the Si vacancy binds this guest by 3.86 eV. With vacancies in equilibrium, r²SCAN has at most about 10^-26 of the guests as interstitials at 400 °C. So a measured diffusivity would be that much lower, unless the guest moves faster with vacancies, which wasn't calculated. Such traps lower the effective diffusivity, but not the steady permeation by interstitials.", "values": {"migration barrier in all three dimensions, eV": {"static": {"r²SCAN": 0.68, "r²SCAN+rVV10": 0.69, "PBEsol": 0.42, "RPBE": 0.4}, "with zero-point energies": {"r²SCAN": 0.67, "r²SCAN+rVV10": 0.66, "PBEsol": 0.39, "RPBE": 0.37}}, "agreement": "r²SCAN, r²SCAN+rVV10, PBEsol and RPBE put the lowest static barrier from 0.40 to 0.69 eV, a spread of 43% of r²SCAN's value. Only r²SCAN is at its own minimum and saddle, which may explain part of that.", "diffusivity": {"log₁₀ D, with D in m²/s": {"100 °C": {"r²SCAN": -15.8, "r²SCAN+rVV10": -15.7, "PBEsol": -12.4, "RPBE": -12.1}, "400 °C": {"r²SCAN": -11.7, "r²SCAN+rVV10": -11.6, "PBEsol": -10.0, "RPBE": -9.8}, "800 °C": {"r²SCAN": -9.8, "r²SCAN+rVV10": -9.7, "PBEsol": -8.9, "RPBE": -8.7}}, "activation energy at 400 °C, eV": {"r²SCAN": 0.68, "r²SCAN+rVV10": 0.67, "PBEsol": 0.39, "RPBE": 0.38}, "log₁₀ D₀ at 400 °C, with D₀ in m²/s": {"r²SCAN": -6.6, "r²SCAN+rVV10": -6.6, "PBEsol": -7.1, "RPBE": -6.9}}, "log₁₀ of the permeability, in atoms m⁻¹ s⁻¹": {"under P₂": {"100 °C": {"r²SCAN": -35.6, "r²SCAN+rVV10": -33.5, "PBEsol": -21.7, "RPBE": -26.0}, "400 °C": {"r²SCAN": -11.4, "r²SCAN+rVV10": -10.3, "PBEsol": -3.9, "RPBE": -6.2}, "800 °C": {"r²SCAN": -0.2, "r²SCAN+rVV10": 0.6, "PBEsol": 4.4, "RPBE": 3.0}}, "under PH₃ and H₂": {"100 °C": {"r²SCAN": -41.9, "r²SCAN+rVV10": -39.9, "PBEsol": -29.4, "RPBE": -30.2}, "400 °C": {"r²SCAN": -12.5, "r²SCAN+rVV10": -11.4, "PBEsol": -5.7, "RPBE": -6.1}, "800 °C": {"r²SCAN": 1.3, "r²SCAN+rVV10": 2.0, "PBEsol": 5.4, "RPBE": 5.2}}}}, "the lowest form, in r²SCAN": {"form": "The guest lies 1.66 Å from the nearest site, which is one of Si.", "guest's nearest atoms' distances, Å": {"Ni": [2.12, 2.75], "Si": [2.12, 2.12, 2.41, 2.41]}, "guest's Bader charge, e": -1.38, "guest's Bader volume, Å³": 16.8, "quanta of the guest's vibrations, meV": [36, 51, 52], "relaxation volume, Å³": 23.4, "strain energy of the fixed cell, eV": 0.11, "atoms around the guest (x y z from it, Å)": "Ni -0.75 0.00 1.98; Si 1.28 -1.69 0.03; Si 1.28 1.69 0.03; Si -1.91 1.42 0.39; Si -1.91 -1.42 0.39; Ni 2.48 0.00 -1.18; Si 0.95 -1.38 -2.41; Si 0.95 1.38 -2.41; Ni -0.45 -2.82 -1.04; Ni -0.45 2.82 -1.04; Si -1.77 -1.33 -2.29; Si -1.77 1.33 -2.29; Ni -3.21 0.00 -0.98; Si 0.85 1.33 3.03; Si 0.85 -1.33 3.03"}, "the highest saddle for travel in all three dimensions, in r²SCAN": {"on a hop in which": "the guest moves 1.77 Å", "form": "The guest lies 1.42 Å from the nearest site, which is one of Si. Sites with no atom of their own within 0.7 Å: Si (1.4 Å from the guest), Si (1.4 Å from the guest). An atom of Si (2.1 Å from the guest) lies off the sites, or shares one. An atom of Si (2.1 Å from the guest) lies off the sites, or shares one.", "guest's nearest atoms' distances, Å": {"Ni": [2.02], "Si": [2.08, 2.08]}, "guest's Bader charge, e": -1.31, "guest's Bader volume, Å³": 18.0, "quanta of the guest's vibrations across the path, meV": [61, 63], "relaxation volume, Å³": 26.7, "strain energy of the fixed cell, eV": 0.14, "atoms around the guest (x y z from it, Å)": "Ni -1.43 0.00 1.43; Si 0.78 -1.77 -0.78; Si 0.78 1.76 -0.78; Ni 1.92 0.00 -1.92; Si -2.40 1.37 -0.25; Si 0.25 1.37 2.40; Si -2.40 -1.37 -0.25; Si 0.25 -1.37 2.40; Ni -1.03 -2.76 -1.69; Ni 1.69 -2.76 1.03; Ni -1.03 2.76 -1.69; Ni 1.69 2.76 1.03; Si 0.38 -1.37 -3.12; Si 3.12 -1.37 -0.38; Si 0.38 1.37 -3.12; Si 3.12 1.37 -0.38"}, "path": {"about": "These hops can be repeated without end, with any steps between forms that differ by under 0.35 Å, which are taken to have no barrier and aren't listed. Energies here are r²SCAN's with the quicker settings, which can be 0.1 eV or more off, over form A, which is the lowest. A form with no energy wasn't fully relaxed in DFT, and its shape may be a learned potential's.", "forms": {"A": {"energy, eV": 0.0, "form": "The guest lies 1.66 Å from the nearest site, which is one of Si.", "guest's nearest atoms' distances, Å": {"Ni": [2.12, 2.75], "Si": [2.12, 2.12, 2.41, 2.41]}}, "B": {"energy, eV": 0.1, "form": "The guest lies 1.46 Å from the nearest site, which is one of Si. Site with no atom of its own within 0.7 Å: Si (1.5 Å from the guest). An atom of Si (2.1 Å from the guest) lies off the sites, or shares one.", "guest's nearest atoms' distances, Å": {"Si": [2.1, 2.22, 2.22, 2.64, 2.71], "Ni": [2.18, 2.68, 2.68]}}}, "hops": [{"from": "A", "to": "B", "in which": "an atom of Si moves 0.47 Å and the guest moves 0.41 Å", "top, eV": 0.1}, {"from": "B", "to": "B", "in which": "the guest moves 1.01 Å", "top, eV": 0.27}, {"from": "B", "to": "A", "in which": "an atom of Si moves 0.47 Å and the guest moves 0.41 Å", "top, eV": 0.1}, {"from": "A", "to": "A", "in which": "the guest moves 1.77 Å", "top, eV": 0.67}]}, "run_times": ["a perfect crystal, relaxed in r²SCAN in VASP, 4 runs (1 to 3 atoms): 63 to 167 s each on 32 vCPUs (AMD EPYC, Intel Xeon).", "a perfect crystal, relaxed in PBEsol in VASP, 3 runs (1 to 3 atoms): 35 to 43 s each on 32 vCPUs (AMD EPYC, Intel Xeon).", "a perfect crystal, relaxed in RPBE in VASP, 3 runs (1 to 3 atoms): 33 to 74 s each on 32 vCPUs (AMD EPYC, Intel Xeon).", "a perfect crystal, relaxed in r²SCAN+rVV10 in VASP, 3 runs (1 to 3 atoms): 77 to 194 s each on 32 vCPUs (AMD EPYC, Intel Xeon).", "a reference gas, relaxed in r²SCAN in VASP, with its vibrations, 3 runs (2 to 4 atoms): 186 to 377 s each on 16 vCPUs (AMD EPYC).", "a reference gas, relaxed in PBEsol in VASP, with its vibrations, 3 runs (2 to 4 atoms): 65 to 195 s each on 16 vCPUs (AMD EPYC, Intel Xeon).", "a reference gas, relaxed in RPBE in VASP, with its vibrations, 3 runs (2 to 4 atoms): 90 to 153 s each on 16 vCPUs (AMD EPYC).", "a reference gas, relaxed in r²SCAN+rVV10 in VASP, with its vibrations, 3 runs (2 to 4 atoms): 446 to 859 s each on 16 vCPUs (AMD EPYC).", "single points in r²SCAN and r²SCAN+rVV10 in VASP, with Bader charges by critic2, and r²SCAN's levels on the fine mesh, 6 runs (192 to 193 atoms): 6,162 to 11,585 s each on 32 vCPUs (AMD EPYC, Intel Xeon).", "a PBEsol single point in VASP, on the coarse mesh, 6 runs (192 to 193 atoms): 1,522 to 3,153 s each on 16 vCPUs (AMD EPYC, Intel Xeon).", "a RPBE single point in VASP, on the coarse mesh, 6 runs (192 to 193 atoms): 2,667 to 3,517 s each on 16 vCPUs (AMD EPYC, Intel Xeon).", "a search with a learned potential, with no result as it ran out of memory: 58 s on 8 vCPUs (AMD EPYC).", "a search for forms and paths with the learned potential PET-MAD-S 1.6, which only proposes structures (193 atoms): 2,332 s on 32 vCPUs (AMD EPYC).", "a search for forms and paths with the learned potential PET-OMat-S 1.0, which only proposes structures (193 atoms): 1,262 s on 8 vCPUs (AMD EPYC).", "the choice of the next runs, with any further paths from the learned potential PET-MAD-S 1.6, 13 runs: 4 to 501 s each on 4 vCPUs (AMD EPYC).", "a r²SCAN single point in VASP, to screen a proposed structure, 43 runs (193 atoms): 1,625 to 6,005 s each on 16 vCPUs (AMD EPYC, Intel Xeon).", "a r²SCAN relaxation in VASP, with the guest's force constants, 5 runs (193 atoms): 6,584 to 9,385 s each on 32 vCPUs (AMD EPYC, Intel Xeon).", "a r²SCAN search for a saddle in VASP, with the guest's force constants and a descent to its ends, 8 runs (193 atoms): 3,543 to 47,157 s each on 32 vCPUs (AMD EPYC, Intel Xeon).", "PBEsol single points in VASP, with and without spin, 2 runs (193 atoms): 5,851 to 6,779 s each on 16 vCPUs (AMD EPYC)."]}